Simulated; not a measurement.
{"material": "Fm-3m LaAs(100) on P2₁/c As₂Se₃(010)", "family": "junctions of semiconductors and insulators", "design": {"substrate": "As2Se3", "film": "LaAs", "fit": 1}, "method": "Our DFT code. r²SCAN+rVV10 with PAW at 480 eV and a dipole correction, on two stoichiometric slabs that meet at one interface, in vacuum. A metal's slab is about 12 Å thick, and another's about 18 to 22 Å, or less in the densest crystals. The learned potential PET-MAD, with D3, thins the strained film, relaxes each slab's far face, and searches the placings of a few stored endings. It moves a magnetic metal, and some other magnets, only as a whole, and those thin as a usual metal does. For up to three pairs of endings, DFT then relaxes up to 6 Å on each side of the interface, with the rest of the film rigid, and the same atoms of each slab alone. The values are those of the pair with the highest work of separation less the cost of its two cuts, which is the potential's less what the bare slabs gain in DFT. Band edges are the unstrained bulk crystals' in HSE06, plus spin–orbit shifts from r²SCAN in VASP where an element is as heavy as Cu (in a magnet, only with Se, Br, Te or I). They are lined up by the atoms' potentials in each slab's middle, and followed to the interface along any field there. Where a metal's carriers enter r²SCAN's own bands, they are read just behind the relaxed atoms. The crystals were relaxed once beforehand in VASP's r²SCAN+rVV10, and PET-MAD ranked their faces.", "check_against_measurements": {"summary": "The valence offsets were compared with published measurements on 103 pairs, whatever face was measured, and the conduction offsets on 40, many of them derived from measured gaps. They were 0.91 and 0.93 eV off (root mean square). Half of the valence offsets were within 0.38 eV, but 19 missed by over 1 eV, and the worst by 3.9 eV. Sorted afterwards, those with a face that is said to be made neutral by a partly filled plane, or with a warning of a field, did no better than predicting no change, and those with a gap of over 6 eV were about 1.2 eV off. The work and the dipole are unchecked. About a fifth of the library was added after this comparison: most of its magnets, ordered alloys and semimetals, every crystal of over 24 atoms, and those with Pr, Nd or a noble gas.", "properties": {"valence offset": {"bar": "missed, with a mean error in a change of 0.92 eV, against a bar of 0.35 and 1.76 for predicting no change", "least_change_taken_as_resolved": "0.95 eV"}, "conduction offset": {"bar": "missed, with a mean error in a change of 0.70 eV, against a bar of 0.35 and 1.42 for predicting no change", "least_change_taken_as_resolved": "0.95 eV"}}}, "known_limit": "Our DFT code often warns that a k-mesh, which is shifted off Γ, lacks the crystal's symmetry. For 107 bulk crystals with that warning, the HSE06 gaps were within 0.1 eV of VASP's. Its effect on the slabs is untested.", "no_result": "LaAs has no gap in HSE06 with spin–orbit coupling.", "run_times": ["r²SCAN+rVV10 potentials and edges of a bulk crystal in our DFT code, 2 runs (2 to 20 atoms): 5 to 7 s each on 16 vCPUs (AMD EPYC).", "HSE06 band edges of a bulk crystal in our DFT code, 2 runs (2 to 20 atoms): 5 to 35 s each on 16 vCPUs (AMD EPYC).", "structure search with the learned potential PET-MAD and D3 (278 atoms): 742 s on 16 vCPUs (AMD EPYC)."]}